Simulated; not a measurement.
{"formula": "Al2Se3", "space_group": "Imm2", "property": "effective masses", "method": {"name": "r²SCAN+rVV10 without spin–orbit coupling or phonons, as the bare bands' conductivity masses, averaged over each edge's carriers at 300 K", "program": "The DFT code and BoltzTraP2 26.3.1", "known_error": "In our tests against HSE06 with spin–orbit coupling, r²SCAN's mean masses were 8% off for the electrons of 12 semiconductors and 13% off for the holes of nine, which were mostly too light."}, "notes": ["A carrier's mass is the harmonic mean over directions.", "The distance to the next band is the least at one k-point, among the states within 0.1 eV of the edge.", "Coordinates of k are in the reciprocal axes of the conventional cell.", "The remaining notes are on the crystal's structure and ground state.", "The gap in r²SCAN+rVV10 is typically 20 to 30% too narrow, by our tests."], "caution": "The crystal's structure or ground state is in some doubt; see the notes after the results.", "structure": {"cell": {"a": 3.834, "b": 11.582, "c": 5.579}, "sites": [["Al", "4d", 0, 0.1594, 0], ["Se", "2a", 0, 0, 0.25], ["Se", "4d", 0, 0.337, 0.2312]], "relaxed_in": "r²SCAN+rVV10", "starting_structure": "a guess, made by putting other elements into another crystal's structure, and relaxing or resizing it with learned potentials"}, "values": {"electron_mass_mₑ": 0.38, "electron_masses_by_direction_mₑ": {"along a": 0.24, "along b": 0.45, "along c": 0.67}, "electron_density_of_states_mass_mₑ": 0.42, "effective_density_of_conduction_states_at_300_K_per_cm3": 6.9e+18, "conduction_bottom_at": "zone-boundary point k = (0, 1, 0)", "distance_to_the_next_conduction_band_eV": 0.86, "hole_mass_mₑ": 0.9, "hole_masses_by_direction_mₑ": {"along a": 0.37, "along c": 3.1, "along b": 3.4}, "hole_density_of_states_mass_mₑ": 1.5, "effective_density_of_valence_states_at_300_K_per_cm3": 4.6e+19, "valence_top_at": "zone-boundary point k = (0, 1, 0)", "distance_to_the_next_valence_band_eV": 1.33}, "ground_state": {"method": "r²SCAN+rVV10", "program": "dft", "energy_above_hull_meV_per_atom": 9, "magnetic_order": "none"}, "notes_on_the_results": {"notes": ["The remaining notes are on the crystal's structure and ground state.", "The crystal lies 9 meV per atom above another structure of this formula, one built by analogy with a form of GaCrSe₃, in space group Pnma."]}, "run_times": {"this_property": ["r²SCAN+rVV10 single point with band energies, 3 runs (5 atoms, 64 k-points): from 9 s (bands at 83 k-points) to 19 s (bands at 252 k-points) on 4 vCPUs (AMD EPYC), summing to 38 s.", "r²SCAN+rVV10 single point with band energies, 3 runs (5 atoms, 64 k-points): from 7 s (bands at 320 k-points) to 8 s (bands at 255 k-points) on 16 vCPUs (AMD EPYC), summing to 22 s.", "BoltzTraP2, band interpolation and Boltzmann transport (5 atoms, 2 bands, 639 irreducible k-points): 38 s on 4 vCPUs (AMD EPYC).", "Together these used 11 vCPU-minutes."]}}